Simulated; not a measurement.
{"step": "CH3C(CH3)C(CH3)CH3* → CH3C(CH2)C(CH3)CH3* + H*", "face": "RuAl(100)", "method": "r²SCAN+rVV10 single points in two plane-wave PAW programs, our DFT code and VASP 6.6.1 (at 600 eV, mostly on its GW or hard potentials, with real-space projectors and from a rough start in RPBE), on a saddle and the minima on its two sides, as rev-vdW-DF2 made them from a learned potential's path. They share the slab of 84 atoms, the k-mesh and the smearing. Both values are without spin, so that they can be compared. rev-vdW-DF2 found no moment at the saddle, though r²SCAN may have a lower, magnetic state. The minima needn't be the lowest states of the reactants and products, and a star marks what is adsorbed. This tests the programs, and says nothing of the functional's own error.", "bonded": {"before": "C to 1 Al (×2)", "top": "C to 1 Al (×2); H to 1 Al", "after": "C to 1 Al (×2); H to 1 Al"}, "top_above_the_minimum_before_it_eV": {"our DFT code": 1.055, "VASP": 1.046, "difference": "0.009 eV, 0.9% of their mean size"}, "top_above_the_minimum_after_it_eV": {"our DFT code": 1.502, "VASP": 1.501, "difference": "0.001 eV, 0.1% of their mean size"}, "run_times": ["r²SCAN+rVV10 single point on a slab in our DFT code, with a search for lower electronic states, 3 runs (102 atoms): 121 to 176 s each on 16 vCPUs (AMD EPYC)."]}